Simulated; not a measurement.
{"formula": "BaSrZnAs2", "space_group": "Cmc2_1", "property": "Seebeck coefficient against doping and temperature", "of": {"carriers": "holes"}, "method": {"name": "Boltzmann equation at a constant relaxation time, on HSE06's bands with spin–orbit coupling, as our own script fitted them to its levels and r²SCAN's", "program": "The DFT code and BoltzTraP2 26.3.1", "known_error": "In our tests on 16 doped crystals with gaps under 1 eV in r²SCAN, it missed 66 measured coefficients by 20 μV/K in the median, and nine in ten by under 70. Our checks add no k-points between the lines that a note describes, so a value can occasionally be off by several times what they show, above all where many bands cross near an edge, as in a supercell."}, "notes": ["Each mass is that of one parabolic band with as many holes and the same conductivity or Seebeck coefficient.", "The values without an axis are for grains of all orientations side by side.", "While one sign of carrier conducts, the coefficient depends on how the relaxation time changes with energy, and not on its length. The second set of values has scattering in proportion to the density of states, which in doped crystals missed measurements by more, nearly always falling short, and sometimes had the wrong sign.", "Doping only moves the Fermi level in the static crystal's bands, which is crude at 10²¹ per cm³. Phonon drag and polarons are left out, and whether the crystal can be so doped or so heated isn't calculated."], "caution": "The crystal's structure or ground state is in some doubt; see the notes after the results.", "values": {"net_doping_per_cm3": [1e+18, 1e+19, 1e+20, 1e+21], "seebeck_coefficient_microvolt_per_K": {"300 K": [402, 219, 104, 34], "600 K": [538, 345, 179, 65], "900 K": [605, 418, 234, 92]}, "seebeck_coefficient_with_scattering_by_density_of_states_microvolt_per_K": {"300 K": [321, 140, 31, 9], "600 K": [434, 242, 87, 17], "900 K": [495, 313, 138, 31]}, "seebeck_coefficient_by_axis_microvolt_per_K": {"a": {"300 K": [394, 210, 92, 32], "600 K": [523, 329, 165, 65], "900 K": [590, 405, 224, 95]}, "b": {"300 K": [405, 220, 91, 40], "600 K": [527, 333, 164, 73], "900 K": [599, 408, 225, 100]}, "c": {"300 K": [427, 250, 140, 33], "600 K": [585, 390, 212, 62], "900 K": [637, 449, 257, 86]}}, "conductivity_over_relaxation_time_1e18_per_ohm_m_s": {"300 K": [0.065, 0.62, 5.0, 33], "600 K": [0.052, 0.51, 4.6, 32], "900 K": [0.044, 0.44, 4.1, 30]}, "conductivity_over_relaxation_time_by_axis_1e18_per_ohm_m_s": {"a": {"300 K": [0.12, 1.1, 8.1, 44], "600 K": [0.087, 0.85, 7.2, 44], "900 K": [0.069, 0.68, 6.2, 42]}, "b": {"300 K": [0.041, 0.39, 3.0, 16], "600 K": [0.031, 0.31, 2.6, 16], "900 K": [0.025, 0.25, 2.2, 16]}, "c": {"300 K": [0.034, 0.33, 3.8, 38], "600 K": [0.037, 0.38, 4.0, 36], "900 K": [0.039, 0.38, 3.9, 33]}}, "undoped_seebeck_coefficient_microvolt_per_K": {"600 K": -275, "900 K": -199}, "undoped_seebeck_coefficient_with_scattering_by_density_of_states_microvolt_per_K": {"600 K": -410, "900 K": -343}, "undoped_seebeck_coefficient_by_axis_microvolt_per_K": {"a": {"600 K": -305, "900 K": -274}, "b": {"600 K": 8, "900 K": 101}, "c": {"600 K": -369, "900 K": -180}}, "undoped_conductivity_over_relaxation_time_1e18_per_ohm_m_s": {"600 K": 0.00011, "900 K": 0.0069}, "undoped_conductivity_over_relaxation_time_by_axis_1e18_per_ohm_m_s": {"a": {"600 K": 0.00018, "900 K": 0.012}, "b": {"600 K": 4.8e-05, "900 K": 0.0027}, "c": {"600 K": 8.8e-05, "900 K": 0.006}}, "undoped_carriers_of_each_sign_per_cm3": {"600 K": 750000000000000.0, "900 K": 5.7e+16}, "fermi_level_below_the_valence_band_top_eV": {"300 K": [-0.05, 0.02, 0.12, 0.36], "600 K": [-0.18, -0.06, 0.09, 0.35], "900 K": [-0.34, -0.16, 0.04, 0.33]}, "conductivity_mass_in_electron_masses": {"300 K": [0.43, 0.45, 0.56, 0.86], "600 K": [0.54, 0.55, 0.61, 0.89], "900 K": [0.64, 0.65, 0.69, 0.94]}, "seebeck_mass_in_electron_masses": {"300 K": [0.49, 0.52, 0.81, 1.1], "600 K": [0.71, 0.73, 0.86, 1.1], "900 K": [0.86, 0.86, 0.92, 1.1]}, "highest_power_factor_over_relaxation_time_1e10_W_per_m_K2_s": {"300 K": 5.9, "600 K": 16, "900 K": 29}, "doping_at_that_power_factor_per_cm3": {"300 K": 2e+20, "600 K": 2e+20, "900 K": 4e+20}, "seebeck_coefficient_at_that_power_factor_microvolt_per_K": {"300 K": 87, "600 K": 127, "900 K": 140}, "with_a_coefficient_of_at_least_100_microvolt_per_K": {"highest_power_factor_over_relaxation_time_1e10_W_per_m_K2_s": {"300 K": 5.6}, "doping_at_that_power_factor_per_cm3": {"300 K": 1e+20}, "seebeck_coefficient_at_that_power_factor_microvolt_per_K": {"300 K": 100}}, "gap_of_these_bands_eV": 1.08}, "structure": {"cell": {"a": 4.407, "b": 17.105, "c": 7.53}, "sites": [["Ba", "4a", 0, 0.2059, 0], ["Sr", "4a", 0, 0.0292, 0.3151], ["Zn", "4a", 0, 0.4111, 0.1651], ["As", "4a", 0, 0.1594, 0.5867], ["As", "4a", 0, 0.4416, 0.5227]], "relaxed_in": "r²SCAN+rVV10", "starting_structure": "a guess, made by putting other elements into another crystal's structure, and relaxing or resizing it with learned potentials"}, "ground_state": {"method": "r²SCAN+rVV10", "program": "dft", "energy_above_hull_meV_per_atom": 0, "magnetic_order": "none"}, "notes_on_the_results": {"notes": ["The bands are r²SCAN's, corrected by a fit to HSE06's own levels at 42 k-points. Near the edges the fit misses a point that is left out of it by about 2 meV, on average.", "The bands have a gap of 1.08 eV, against a gap of 0.82 eV in r²SCAN with spin–orbit coupling.", "Within 0.3 eV of their top, the valence bands have maxima at Γ (one valley), at Γ (one valley, 0.12 eV lower) and at a point near k = (0.1, 1, 0) (2 valleys, in one spin–orbit branch, 0.28 eV lower). Here k is in the reciprocal axes of the conventional cell. Valleys with a barrier of under 15 meV between them count as one. Where the coupling parts the spins, a valley that is named for a point may lie beside it. Where two bands cross, the interpolation can make the crossing look like a valley.", "The sums count the calculated bands' states within 1.2 eV of the band edges, with BoltzTraP2's limit on the Fermi function's argument (fd._FD_XMAX) set to 60. For the second set, our script finds the mean squared velocity at each energy in bins of 0.005 meV, on up to eight randomly shifted k-meshes.", "BoltzTraP2 interpolated the bands from 296 k-points that symmetry leaves distinct, and misses further points near the edges by about 1 meV. The crystal's lattice planes lie up to 8.6 Å apart, so each k-point near a band edge was put on a line of 16 across the zone, at right angles to those planes. As a check, the sums were repeated with lines of half as many, and with a Fourier series that is smoother from one line to the next, each time with other random shifts. That changes the given tables of Seebeck coefficients and conductivities by 2% or less, with a coefficient's size taken as at least 86 μV/K and at most 500.", "At 900 K and light doping, the undoped crystal's own electrons and holes shrink the second set's values. Those values then hang on the gap.", "The undoped values hang on the gap, and the coefficient above all on the assumption that electrons and holes have the same relaxation time. At 600 and 900 K they hold only for a perfect crystal, since a real one's defects can outnumber so few carriers. At 300 K so few carriers cross the gap that they aren't given.", "The highest power factor is sought among the dopings of 10¹⁷ to 10²¹ per cm³ that give the coefficient the carriers' own sign, and leave the Fermi level within 0.5 eV of the gap. At 300 K its coefficient is under 100 μV/K in size, so the carriers' own conduction of heat would leave a poor thermoelectric.", "The remaining notes are on the crystal's structure and ground state.", "At its size, the gap in r²SCAN+rVV10 is typically 20 to 40% too narrow, by our tests, and can be under half the real one."]}, "run_times": {"this_property": ["r²SCAN single point, 2 runs (10 atoms): 12 s (45 k-points) and 23 s (160 k-points) on 4 vCPUs (AMD EPYC).", "r²SCAN single point with band energies (10 atoms, 80 k-points, bands at 83 k-points): 16 s on 16 vCPUs (AMD EPYC).", "r²SCAN single point with band energies (10 atoms, 80 k-points, bands at 4 k-points): 13 s on 4 vCPUs (AMD EPYC).", "r²SCAN+SOC single point with band energies, 7 runs (10 atoms, 80 k-points): from 15 s (bands at 4 k-points) to 49 s (bands at 61 k-points) on 16 vCPUs (AMD EPYC), summing to 3.3 min.", "Gaussian-process model of a hybrid's correction to the bands, 3 runs: 1 to 2 s each on 4 vCPUs (AMD EPYC), summing to 5 s.", "HSE06+SOC single point with band energies, 4 runs (10 atoms, 36 k-points, light settings): from 95 s to 1.8 min (both of those: bands at 6 k-points) on 32 vCPUs (AMD EPYC), summing to 6.8 min.", "r²SCAN+SOC single point with band energies, 2 runs (10 atoms, 80 k-points, bands at 77 k-points): 2.5 min each on 16 vCPUs (Intel Xeon).", "BoltzTraP2, band interpolation and Boltzmann transport, 3 runs (10 atoms, 16 bands): from 34 s to 47 s (both of those: 296 irreducible k-points) on 4 vCPUs (AMD EPYC), summing to 1.9 min.", "BoltzTraP2, band interpolation and search for valleys (10 atoms, 16 bands, 148 irreducible k-points): 11 s on 4 vCPUs (AMD EPYC).", "Together these used 6.1 vCPU-hours."]}}